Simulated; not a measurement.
{"material": "I-4 ZnIn₂Te₄(100) on Fm-3m LaAs(100)", "family": "junctions of semiconductors and insulators", "design": {"substrate": "LaAs", "film": "ZnIn2Te4", "fit": 1}, "method": "Our DFT code. r²SCAN+rVV10 with PAW at 480 eV and a dipole correction, on two stoichiometric slabs that meet at one interface, in vacuum. A metal's slab is about 12 Å thick, and another's about 18 to 22 Å, or less in the densest crystals. The learned potential PET-MAD, with D3, thins the strained film, relaxes each slab's far face, and searches the placings of a few stored endings. It moves a magnetic metal, and some other magnets, only as a whole, and those thin as a usual metal does. For up to three pairs of endings, DFT then relaxes up to 6 Å on each side of the interface, with the rest of the film rigid, and the same atoms of each slab alone. The values are those of the pair with the highest work of separation less the cost of its two cuts, which is the potential's less what the bare slabs gain in DFT. Band edges are the unstrained bulk crystals' in HSE06, plus spin–orbit shifts from r²SCAN in VASP where an element is as heavy as Cu (in a magnet, only with Se, Br, Te or I). They are lined up by the atoms' potentials in each slab's middle, and followed to the interface along any field there. Where a metal's carriers enter r²SCAN's own bands, they are read just behind the relaxed atoms. The crystals were relaxed once beforehand in VASP's r²SCAN+rVV10, and PET-MAD ranked their faces.", "check_against_measurements": {"summary": "The valence offsets were compared with published measurements on 103 pairs, whatever face was measured, and the conduction offsets on 40, many of them derived from measured gaps. They were 0.91 and 0.93 eV off (root mean square). Half of the valence offsets were within 0.38 eV, but 19 missed by over 1 eV, and the worst by 3.9 eV. Sorted afterwards, those with a face that is said to be made neutral by a partly filled plane, or with a warning of a field, did no better than predicting no change, and those with a gap of over 6 eV were about 1.2 eV off. The work and the dipole are unchecked. About a fifth of the library was added after this comparison: most of its magnets, ordered alloys and semimetals, every crystal of over 24 atoms, and those with Pr, Nd or a noble gas.", "properties": {"valence offset": {"bar": "missed, with a mean error in a change of 0.92 eV, against a bar of 0.35 and 1.76 for predicting no change", "least_change_taken_as_resolved": "0.95 eV"}, "conduction offset": {"bar": "missed, with a mean error in a change of 0.70 eV, against a bar of 0.35 and 1.42 for predicting no change", "least_change_taken_as_resolved": "0.95 eV"}}}, "known_limit": "Our DFT code often warns that a k-mesh, which is shifted off Γ, lacks the crystal's symmetry. For 107 bulk crystals with that warning, the HSE06 gaps were within 0.1 eV of VASP's. Its effect on the slabs is untested.", "no_result": "LaAs has no gap in HSE06 with spin–orbit coupling.", "run_times": ["structure search with the learned potential PET-MAD and D3 (120 atoms): 145 s on 16 vCPUs (Intel Xeon).", "r²SCAN+rVV10 potentials and edges of a bulk crystal in our DFT code, 2 runs (2 to 7 atoms): 5 to 10 s each on 16 vCPUs (AMD EPYC).", "HSE06 band edges of a bulk crystal in our DFT code, 2 runs (2 to 7 atoms): 5 to 14 s each on 16 vCPUs (AMD EPYC)."]}